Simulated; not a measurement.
{"series": "Substitutional Pd at the 1/2⟨110⟩ edge dislocation in fcc elements", "what_changes": "the host", "about": "These values are gathered from the members' own records, and the series may have further members that aren't given here. A pair of members is compared in the methods that have both. The methods disagree on it if two put it in opposite orders, each by more than any stated margin, and it's otherwise too close to tell if one is within that margin. Signs are counted likewise. A percentage is null where the mean size is within the margin. Agreement between methods doesn't show that they're right.", "quantities": [{"quantity": "the binding energy at the best place found, in eV (positive for attraction)", "methods_and_checks": ["Plane-wave PAW DFT, on periodic arrays of dislocations 1 to 4 nm apart. PBEsol relaxed the structures, or RPBE those of Fe, Co and Ni, and the other methods are single points. This kind of calculation narrowly missed its check against measurements. r²SCAN gave 9 of 13 bindings within a factor of 1.5 (median error 18%), while H in Al, N in Fe, O in Ta and Ag in Al were 36 to 70% too weak. Differences between like cases had 13 of 16 signs right, but a median error of 53%, where 50% was allowed. That covers only the hosts Al, Fe, Ni, Cu, Ag, Ta and W."], "members": [{"member": "Al", "PBEsol": 0.19, "r²SCAN": 0.18}, {"member": "Ni"}, {"member": "Cu", "RPBE": 0.11}, {"member": "Rh"}, {"member": "Ag", "PBEsol": 0.05, "r²SCAN": 0.03, "RPBE": 0.03}, {"member": "Ir"}, {"member": "Pt", "PBEsol": 0.03, "r²SCAN": 0.04, "RPBE": 0.05}, {"member": "Au", "note": "Its record lists doubts.", "PBEsol": 0.02, "r²SCAN": 0.0, "RPBE": 0.0}]}]}